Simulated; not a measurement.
{"formula": "AuSiAs", "space_group": "C2", "property": "Raman spectrum", "method": {"name": "harmonic modes at Γ, from force constants, Born charges and Raman tensors by perturbation theory in r²SCAN, with Placzek's formula for a powder's areas at 532 nm and 300 K, off resonance", "program": "The DFT code, with our own scripts for the modes, their symmetries and their areas", "known_error": "In our tests on 40 insulators, half of 110 measured Raman lines were met within 1.4%, and nine in ten within 7%; the line of largest area was the one that is measured strongest in 8 of 10 crystals (whose spectra we took from memory), and no efficiency was set against a measured one."}, "notes": ["Strongest means of largest area. Widths aren't calculated, and a narrow line may stand taller.", "Only a few kinds of bond are examined in naming a mode's motion, so it may also stretch others.", "Polar modes are given at their transverse frequencies, with only the Raman area that is scattered within about 15 cm⁻¹ of those. Their longitudinal and oblique waves scatter at other frequencies, and are left out of the lines, the total and the shares.", "Stability away from Γ wasn't calculated.", "The values leave out spin–orbit coupling."], "caution": "Some of these results are doubtful; see the notes after them.", "values": {"lines_allowed_by_symmetry": 15, "strongest_line_cm-1": 193, "strongest_line_percent_of_area": 18, "strongest_line_efficiency_1e-9_per_cm_per_sr": 8700, "total_efficiency_1e-9_per_cm_per_sr": 47000, "lines": [{"frequency_cm-1": 74, "symmetry": "A", "area_percent_of_strongest": 6, "kinetic_energy_and_motion": "Au 97%"}, {"frequency_cm-1": 104, "symmetry": "B", "area_percent_of_strongest": "<1", "kinetic_energy_and_motion": "Au 72%, As 25%"}, {"frequency_cm-1": 116, "symmetry": "A", "area_percent_of_strongest": 11, "kinetic_energy_and_motion": "Au 88%"}, {"frequency_cm-1": 124, "symmetry": "B", "area_percent_of_strongest": 11, "kinetic_energy_and_motion": "As 56%, Au 38%"}, {"frequency_cm-1": 171, "symmetry": "B", "area_percent_of_strongest": "<1", "kinetic_energy_and_motion": "Si 43%, As 40%, Au 16%"}, {"frequency_cm-1": 193, "symmetry": "A", "area_percent_of_strongest": 100, "kinetic_energy_and_motion": "As 61%, Au 32%"}, {"frequency_cm-1": 218, "symmetry": "A", "area_percent_of_strongest": 96, "kinetic_energy_and_motion": "As 88%"}, {"frequency_cm-1": 220, "symmetry": "B", "area_percent_of_strongest": 10, "kinetic_energy_and_motion": "Si 51%, As 26%, Au 23%"}, {"frequency_cm-1": 233, "symmetry": "B", "area_percent_of_strongest": 9, "kinetic_energy_and_motion": "As 83%"}, {"frequency_cm-1": 248, "symmetry": "A", "area_percent_of_strongest": 49, "kinetic_energy_and_motion": "As 98%"}, {"frequency_cm-1": 345, "symmetry": "A", "area_percent_of_strongest": 92, "kinetic_energy_and_motion": "Si 87%"}, {"frequency_cm-1": 367, "symmetry": "B", "area_percent_of_strongest": 18, "kinetic_energy_and_motion": "Si 82%, As 17%; stretches Si–As"}, {"frequency_cm-1": 380, "symmetry": "A", "area_percent_of_strongest": 90, "kinetic_energy_and_motion": "Si 89%; stretches Si–As"}, {"frequency_cm-1": 395, "symmetry": "B", "area_percent_of_strongest": 17, "kinetic_energy_and_motion": "Si 94%"}, {"frequency_cm-1": 434, "symmetry": "A", "area_percent_of_strongest": 35, "kinetic_energy_and_motion": "Si 100%; stretches Si–Si"}], "optical_modes_by_where_symmetry_allows_them": {"Raman and infrared": "8A + 7B"}, "mean_electronic_permittivity": 19.13}, "structure": {"cell": {"a": 7.409, "b": 6.152, "c": 6.238, "beta": 119.1}, "sites": [["Au", "4c", 0.2497, 0, 0.2624], ["Si", "4c", 0.1812, 0.8664, 0.5776], ["As", "4c", 0.1881, 0.618, 0.0882]], "relaxed_in": "r²SCAN", "starting_structure": "a guess, made by putting other elements into another crystal's structure, and relaxing or resizing it with learned potentials"}, "ground_state": {"method": "r²SCAN", "program": "dft", "energy_above_hull_meV_per_atom": 46, "magnetic_order": "none"}, "notes_on_the_results": {"notes": ["The line at 218 cm⁻¹ is 96% as strong as the strongest, so a small error could make them change places.", "In the vibration at 193 cm⁻¹, with the largest move of an atom taken as 0.1 Å, the first-order changes of length include +0.02 Å for Si–Si (2.37 Å long), +0.04 Å for Si–As (2.39 Å long), +0.03 to +0.05 Å for Au–Si (2.40 to 2.42 Å long) and −0.10 to −0.04 Å for Au–As (2.54 to 2.55 Å long).", "With a least direct gap of only 0.95 eV in r²SCAN, the Raman strengths are rough, and in our test a gap of 1.2 eV gave ZnO the wrong strongest line. They grow fast as a gap narrows, so any error in the gap shows in them, and a laser of 2.33 eV that is near the real gap, or above it, gives other strengths, by resonance.", "The remaining notes are on the crystal's structure and ground state.", "The crystal lies 46 meV per atom above another structure of this formula, one from our own calculations in space group Cc.", "At its size, the gap in r²SCAN is typically 20 to 40% too narrow, by our tests, and can be under half the real one."]}, "run_times": {"this_property": ["r²SCAN DFPT Γ-point phonons, permittivity and Born charges with their ground state (6 atoms, 175 k-points, further k-points of its own for the field's response): 63 s on 16 vCPUs (AMD EPYC).", "r²SCAN DFPT Raman tensors and χ⁽²⁾ with their ground state (6 atoms, 100 k-points, 567-point k-mesh for the density and further k-points of its own for the field's response): 14 min on 16 vCPUs (AMD EPYC).", "Together these used 3.9 vCPU-hours."]}}